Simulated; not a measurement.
{"series": "Adsorption of AlMe3 on Si₀.₅Ge₀.₅(100), beyond DFT", "what_changes": "how the surface is ended", "about": "These values are gathered from the members' own records, and the series may have further members that aren't given here. A pair of members is compared in the methods that have both. The methods disagree on it if two put it in opposite orders, each by more than any stated margin, and it's otherwise too close to tell if one is within that margin. Signs are counted likewise. A percentage is null where the mean size is within the margin. Agreement between methods doesn't show that they're right.", "quantities": [{"quantity": "adsorption energy, in eV", "methods_and_checks": ["Plane-wave PAW DFT, with one adsorbate in a periodic slab's cell. A learned potential proposed the poses, r²SCAN+rVV10 relaxed the best, and the other functionals took its lowest structure, which they relaxed again on metals and left as it was elsewhere, so another form may be lower in them. Each value is for the lowest structure found in which the adsorbate stays whole, counted from the clean slab and the free adsorbate, and is negative for binding. A member that reacted in every start, or in effect in its lowest structure, is missing. Reactions weren't searched for and no barrier was calculated, so a member with no remark on a lower product may be only metastable too. Members can also differ in their cell, as each one's coverage shows, and unlike surfaces in their slab's thickness and in how fully they're ended. The methods beyond DFT are single points on r²SCAN+rVV10's structures. The RPA takes the whole slab and PBEsol's orbitals, and rSE adds renormalised single excitations. A CCSD(T)-corrected value is RPA+rSE's on the slab, or failing that r²SCAN+rVV10's, plus CCSD(T)'s difference from it on a capped cluster."], "members": [{"member": "Si₀.₅Ge₀.₅(100)-(2×1), with one Cl on each dimer atom", "note": "0.8 per nm²; Al partly bonded to the surface's Cl at 2.77 Å; counted from the monomer, though its vapour can be largely dimers; the search also met a lower product of a reaction, at -1.64 eV in r²SCAN+rVV10; in r²SCAN+rVV10 its class is unchecked against measurements; in RPA+rSE its class is unchecked against measurements", "RPA+rSE": -0.44, "RPA": -0.31, "r²SCAN+rVV10": -0.43, "rev-vdW-DF2": -0.37, "RPBE-D3": -0.32, "HSE06-D3": -0.47, "ωB97M-V": -0.45}, {"member": "Si₀.₅Ge₀.₅(100)-(2×1), with one H on each dimer atom", "note": "0.8 per nm²; Al partly bonded to the surface's H at 1.98 Å; counted from the monomer, though its vapour can be largely dimers; the search also met a lower product of a reaction, at -0.95 eV in r²SCAN+rVV10; in r²SCAN+rVV10 its class is unchecked against measurements; in RPA+rSE its class is unchecked against measurements", "RPA+rSE": -0.57, "RPA": -0.42, "r²SCAN+rVV10": -0.55, "rev-vdW-DF2": -0.51, "RPBE-D3": -0.48, "HSE06-D3": -0.68, "ωB97M-V": -0.61}, {"member": "Si₀.₅Ge₀.₅(100), with OH on each dimer's Si and H on its Ge, on alternate sides of the row", "note": "0.8 per nm²; Al bonded to the surface's O at 1.97 Å; counted from the monomer, though its vapour can be largely dimers; the search also met a lower product of a reaction, at -1.72 eV in r²SCAN+rVV10; in r²SCAN+rVV10 its class is unchecked against measurements; in RPA+rSE its class is unchecked against measurements", "RPA+rSE": -1.39, "RPA": -1.21, "r²SCAN+rVV10": -1.42, "rev-vdW-DF2": -1.24, "RPBE-D3": -1.17, "HSE06-D3": -1.44, "ωB97M-V": -1.44}], "agreement": {"margin": 0.05, "all methods": {"on_each_member's_sign": {"agree": 3, "disagree": 0}, "on_each_pair's_order": {"agree": 3, "disagree": 0}}, "RPA against RPA+rSE": {"on_each_member's_sign": {"agree": 3, "disagree": 0}, "on_each_pair's_order": {"agree": 3, "disagree": 0}, "mean_difference": 0.153, "mean_absolute_difference_as_percent_of_the_mean_size": 19.2, "mean_absolute_difference_in_changes_between_members_as_percent_of_their_mean_size": 5.3}, "r²SCAN+rVV10 against RPA+rSE": {"on_each_member's_sign": {"agree": 3, "disagree": 0}, "on_each_pair's_order": {"agree": 3, "disagree": 0}, "mean_difference": 0.0, "mean_absolute_difference_as_percent_of_the_mean_size": 2.5, "mean_absolute_difference_in_changes_between_members_as_percent_of_their_mean_size": 5.3}, "rev-vdW-DF2 against RPA+rSE": {"on_each_member's_sign": {"agree": 3, "disagree": 0}, "on_each_pair's_order": {"agree": 3, "disagree": 0}, "mean_difference": 0.0933, "mean_absolute_difference_as_percent_of_the_mean_size": 11.7, "mean_absolute_difference_in_changes_between_members_as_percent_of_their_mean_size": 9.5}, "RPBE-D3 against RPA+rSE": {"on_each_member's_sign": {"agree": 3, "disagree": 0}, "on_each_pair's_order": {"agree": 3, "disagree": 0}, "mean_difference": 0.143, "mean_absolute_difference_as_percent_of_the_mean_size": 17.9, "mean_absolute_difference_in_changes_between_members_as_percent_of_their_mean_size": 13.7}, "HSE06-D3 against RPA+rSE": {"on_each_member's_sign": {"agree": 3, "disagree": 0}, "on_each_pair's_order": {"agree": 3, "disagree": 0}, "mean_difference": -0.0633, "mean_absolute_difference_as_percent_of_the_mean_size": 7.9, "mean_absolute_difference_in_changes_between_members_as_percent_of_their_mean_size": 8.4}, "ωB97M-V against RPA+rSE": {"on_each_member's_sign": {"agree": 3, "disagree": 0}, "on_each_pair's_order": {"agree": 3, "disagree": 0}, "mean_difference": -0.0333, "mean_absolute_difference_as_percent_of_the_mean_size": 4.2, "mean_absolute_difference_in_changes_between_members_as_percent_of_their_mean_size": 4.2}}}]}